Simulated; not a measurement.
{"series": "Single impacts of Kr on Si(100)-(2×1), with one Cl on each dimer atom, along the normal, aimed at point 1 of an evenly scattered sequence", "what_changes": "the impact's energy", "about": "These values are gathered from the members' own records, and the series may have further members that aren't given here. A pair of members is compared in the methods that have both. The methods disagree on it if two put it in opposite orders, each by more than any stated margin, and it's otherwise too close to tell if one is within that margin. Signs are counted likewise. A percentage is null where the mean size is within the margin. Agreement between methods doesn't show that they're right.", "quantities": [{"quantity": "the share of its energy that the projectile takes away, in %", "methods_and_checks": ["Each value is from one trajectory of a neutral atom into a slab at rest, by Born–Oppenheimer dynamics in VASP in the functional that is named. It hasn't been checked against measurements. The periodic cells are small, which can change what leaves and the damage. Such cells were tested against much larger ones with Ar, on a learned potential. Where either cell lost an atom off its top, both lost as many in about 70%. The counts of broken bonds differed by 28% of their mean. Bonds are judged by distance."], "members": [{"member": "25 eV", "note": "In r²SCAN: The Kr is reflected, and keeps 1.13 eV (4.5% of its energy). Nothing else leaves within 977 fs. No bond is left broken or new. Its own record lists a doubt.", "r²SCAN": 4.5}, {"member": "50 eV", "note": "In r²SCAN: The Kr is reflected, and keeps 2.04 eV (4.1% of its energy). Knocked out through the back: Si. The impact reaches the slab's back, so the slab wasn't relaxed. Its own record lists a doubt.", "r²SCAN": 4.1}]}, {"quantity": "the projectile's greatest depth beneath the host's highest atom, in Å", "methods_and_checks": ["Each value is from one trajectory of a neutral atom into a slab at rest, by Born–Oppenheimer dynamics in VASP in the functional that is named. It hasn't been checked against measurements."], "members": [{"member": "25 eV", "note": "Its own record lists a doubt.", "r²SCAN": 3.69}, {"member": "50 eV", "note": "Its own record lists a doubt.", "r²SCAN": 5.6}]}, {"quantity": "the greatest kinetic energy of any of the slab's atoms, in eV", "methods_and_checks": ["Each value is from one trajectory of a neutral atom into a slab at rest, by Born–Oppenheimer dynamics in VASP in the functional that is named. It hasn't been checked against measurements."], "members": [{"member": "25 eV", "note": "Its own record lists a doubt.", "r²SCAN": 7.28}, {"member": "50 eV", "note": "Its own record lists a doubt.", "r²SCAN": 25.8}]}, {"quantity": "the potential energy at the step with the greatest force on the projectile, in eV", "methods_and_checks": ["Single points in VASP on structures from one r²SCAN trajectory for each member, counted from the slab at rest and the projectile far away. All the methods share those structures, and what an impact leaves is partly chance, so their agreement doesn't make a jump between members a trend. No such energy has been checked against a measurement."], "members": [{"member": "25 eV", "note": "Its own record lists a doubt.", "r²SCAN": 11.9, "r²SCAN+rVV10": 11.64, "PBEsol": 10.81, "RPBE": 12.52}, {"member": "50 eV", "note": "Its own record lists a doubt.", "r²SCAN": 17.97, "r²SCAN+rVV10": 17.73, "PBEsol": 16.86, "RPBE": 18.58}], "agreement": {"margin": 0.2, "all methods": {"on_each_member's_sign": {"agree": 2, "disagree": 0}, "on_each_pair's_order": {"agree": 1, "disagree": 0}}, "r²SCAN+rVV10 against r²SCAN": {"on_each_member's_sign": {"agree": 2, "disagree": 0}, "on_each_pair's_order": {"agree": 1, "disagree": 0}, "mean_difference": -0.25, "mean_absolute_difference_as_percent_of_the_mean_size": 1.7, "mean_absolute_difference_in_changes_between_members_as_percent_of_their_mean_size": 0.3}, "PBEsol against r²SCAN": {"on_each_member's_sign": {"agree": 2, "disagree": 0}, "on_each_pair's_order": {"agree": 1, "disagree": 0}, "mean_difference": -1.1, "mean_absolute_difference_as_percent_of_the_mean_size": 7.4, "mean_absolute_difference_in_changes_between_members_as_percent_of_their_mean_size": 0.3}, "RPBE against r²SCAN": {"on_each_member's_sign": {"agree": 2, "disagree": 0}, "on_each_pair's_order": {"agree": 1, "disagree": 0}, "mean_difference": 0.615, "mean_absolute_difference_as_percent_of_the_mean_size": 4.1, "mean_absolute_difference_in_changes_between_members_as_percent_of_their_mean_size": 0.2}}}]}